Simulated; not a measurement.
{"material": "amorphous Ge₃₇Sb₆Si₆Se₃₆.₇Te₁₄.₃", "family": "chalcogenide glasses", "design": {"Ge": 37, "As": 0, "Sb": 6, "Si": 6, "Ga": 0, "chalcogens": {"Se": 72, "Te": 28}}, "nominal_atomic_percent": {"Ge": 37, "Sb": 6, "Si": 6, "Se": 36.72, "Te": 14.28}, "method": "One small cell of this glass, which a learned potential quenched from the melt. r²SCAN-D3 in the DFT code relaxed the atoms without spin, in a cell whose volume the potential had set, and HSE06 was run on the result. A gap lies between a cell's highest filled and lowest empty levels at Γ. The gap without tail states leaves about four orbitals per hundred atoms out of each band. The formation energy is from the elements' crystals, with no correction. The quench is many orders of magnitude faster than any real melt's, and the glass has no hydrogen or pores, so a deposited film may be denser or lighter. This composition may crystallise or unmix when it is really melted. In tests r²SCAN-D3 lowered the potential's resting cells by 20 to 75 meV/atom, so the potential's structures are approximate.", "check_against_measurements": "None of these values has been checked against measurements.", "atoms_in_the_cell": {"Ge": 30, "Sb": 4, "Se": 30, "Si": 5, "Te": 12}, "shows_crystalline_order": false, "formation_energy_ev_per_atom": -0.114, "r2scan_gap_ev": 0.7, "r2scan_gap_without_tail_states_ev": 1.478, "hse06_gap_ev": 1.004, "hse06_gap_without_tail_states_ev": 1.83, "relaxation": {"converged": true, "steps": 11, "energy_change_ev": -2.055, "largest_force_left_ev_per_angstrom": 0.047}, "structure_from_the_learned_potential": {"cubic_cell_side_angstrom": 13.334, "positions_angstrom": {"Ge": [[5.045, 3.341, 1.861], [12.312, 5.032, 2.815], [8.273, 4.258, 1.004], [0.303, 10.284, 4.255], [7.581, 5.768, 9.883], [1.812, 3.099, 11.395], [3.259, 11.339, 0.172], [5.657, 1.904, 5.061], [7.85, 0.974, 13.332], [9.772, 5.897, 2.293], [13.075, 10.003, 6.82], [1.967, 12.709, 9.441], [5.883, 6.761, 3.274], [3.673, 11.013, 7.03], [2.7, 10.672, 3.374], [0.954, 4.719, 13.031], [4.421, 7.906, 5.636], [8.633, 12.388, 7.564], [13.245, 9.204, 9.412], [11.297, 2.858, 11.374], [6.15, 10.935, 10.171], [8.494, 10.708, 9.486], [8.979, 12.013, 0.638], [2.637, 4.833, 4.976], [5.563, 8.724, 9.257], [1.077, 1.035, 1.642], [9.264, 8.467, 8.691], [3.454, 8.763, 8.05], [2.569, 6.643, 8.944], [3.574, 6.015, 11.131]], "Sb": [[3.55, 2.651, 8.295], [10.407, 9.663, 2.471], [11.758, 9.222, 11.784], [8.86, 8.936, 4.862]], "Se": [[8.246, 6.424, 4.215], [5.212, 4.404, 4.141], [11.695, 1.18, 13.221], [12.716, 1.601, 6.459], [6.133, 5.459, 0.934], [9.116, 0.704, 5.172], [12.85, 12.896, 9.926], [4.149, 3.71, 11.402], [6.683, 2.974, 7.074], [13.033, 5.195, 5.276], [7.454, 2.218, 2.111], [1.501, 12.053, 6.937], [4.668, 10.445, 4.873], [9.44, 7.818, 0.9], [3.711, 5.161, 7.378], [0.209, 6.813, 9.003], [7.166, 7.485, 7.855], [10.03, 4.088, 6.803], [9.295, 1.022, 8.85], [11.131, 11.678, 7.11], [5.641, 0.604, 12.405], [3.339, 9.316, 1.516], [2.121, 6.771, 12.854], [2.405, 7.366, 4.507], [1.072, 2.975, 9.155], [1.991, 0.856, 12.414], [12.685, 8.483, 2.965], [9.668, 7.006, 10.499], [6.95, 10.626, 0.573], [11.168, 2.885, 3.281]], "Si": [[11.307, 0.02, 5.592], [8.81, 2.174, 6.968], [13.212, 13.216, 12.116], [5.57, 11.657, 12.435], [11.704, 3.369, 5.432]], "Te": [[11.779, 5.137, 12.831], [10.035, 11.464, 11.446], [5.836, 7.364, 11.497], [3.408, 13.088, 2.397], [1.649, 3.711, 2.024], [2.323, 10.02, 10.329], [12.272, 12.472, 3.443], [5.303, 12.638, 8.355], [8.546, 3.154, 11.859], [0.16, 11.03, 13.332], [2.994, 1.776, 5.658], [10.846, 7.953, 6.611]]}}, "structure_relaxed_by_dft": {"cubic_cell_side_angstrom": 13.334, "positions_angstrom": {"Ge": [[5.08, 3.163, 1.758], [12.42, 5.186, 2.887], [8.292, 4.177, 1.113], [0.125, 10.341, 4.161], [7.321, 5.716, 9.869], [1.774, 3.175, 11.456], [3.23, 11.481, 13.212], [5.876, 1.921, 5.18], [7.951, 0.947, 13.018], [9.796, 5.884, 2.36], [13.325, 9.922, 6.942], [2.073, 12.82, 9.392], [5.9, 6.516, 3.234], [3.585, 10.859, 7.076], [2.509, 10.825, 3.141], [0.915, 4.774, 13.137], [4.443, 7.811, 5.292], [8.674, 12.087, 7.495], [0.019, 9.479, 9.705], [11.354, 3.164, 11.268], [6.217, 10.869, 10.074], [8.572, 10.6, 9.488], [9.212, 12.135, 0.494], [2.273, 4.832, 5.06], [5.418, 8.722, 9.224], [1.127, 1.111, 1.652], [9.099, 8.296, 8.804], [3.564, 8.431, 7.638], [2.348, 6.755, 8.977], [3.368, 6.223, 11.204]], "Sb": [[3.442, 2.617, 8.414], [10.233, 9.559, 2.449], [12.005, 9.224, 12.159], [8.851, 8.689, 4.944]], "Se": [[8.2, 6.198, 4.333], [5.169, 4.236, 4.066], [11.699, 1.378, 12.978], [12.843, 1.566, 6.464], [6.147, 5.261, 0.805], [9.267, 0.849, 5.157], [12.963, 12.932, 9.805], [4.049, 3.941, 11.485], [6.748, 2.848, 7.283], [13.014, 5.304, 5.518], [7.644, 1.982, 1.945], [1.484, 12.038, 6.991], [4.365, 10.378, 4.773], [9.009, 7.763, 1.049], [3.556, 5.192, 7.529], [0.061, 6.91, 9.407], [7.044, 7.438, 7.863], [10.127, 3.988, 6.989], [9.277, 0.716, 8.895], [11.218, 11.478, 6.891], [5.801, 0.674, 11.965], [3.455, 9.527, 1.375], [1.989, 6.901, 13.015], [2.328, 7.213, 4.324], [0.979, 3.086, 9.233], [2.052, 0.909, 12.396], [12.645, 8.615, 2.611], [9.494, 6.742, 10.54], [7.036, 11.036, 0.627], [11.368, 2.966, 3.329]], "Si": [[11.415, 0.009, 5.574], [8.891, 2.062, 7.103], [13.209, 0.017, 11.988], [5.585, 11.731, 12.337], [11.791, 3.368, 5.53]], "Te": [[11.74, 5.231, 13.053], [10.214, 11.309, 11.391], [5.654, 7.443, 11.516], [3.424, 13.247, 2.534], [1.932, 3.755, 1.999], [2.526, 10.251, 10.502], [12.128, 12.576, 3.298], [5.435, 12.479, 8.1], [8.656, 3.35, 11.888], [13.26, 11.303, 0.203], [3.258, 1.551, 5.826], [10.742, 7.795, 6.807]]}}, "run_times": ["a learned potential's quench at 0.5 K/ps in LAMMPS, 4 melts to a run, 4 runs (400 atoms): 6,237 to 6,604 s each on 4 vCPUs (AMD EPYC).", "a learned potential's quench of 6 small cells in LAMMPS (78 atoms): 267 s on 4 vCPUs (AMD EPYC).", "r²SCAN-D3 relaxation, 6 runs (78 to 81 atoms): 95 to 190 s each on 16 vCPUs (AMD EPYC).", "r²SCAN-D3 single point, 6 runs (78 to 81 atoms): 13 to 15 s each on 16 vCPUs (AMD EPYC).", "HSE06 single point, 6 runs (78 to 81 atoms): 36 to 54 s each on 16 vCPUs (AMD EPYC)."]}